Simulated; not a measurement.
{"series": "Adsorption of Br2 on Si(100)", "what_changes": "how the surface is ended", "about": "These values are gathered from the members' own records, and the series may have further members that aren't given here. A pair of members is compared in the methods that have both. The methods disagree on it if two put it in opposite orders, each by more than any stated margin, and it's otherwise too close to tell if one is within that margin. Signs are counted likewise. A percentage is null where the mean size is within the margin. Agreement between methods doesn't show that they're right.", "quantities": [{"quantity": "adsorption energy, in eV", "methods_and_checks": ["Plane-wave PAW DFT, with one adsorbate in a periodic slab's cell. A learned potential proposed the poses, r²SCAN+rVV10 relaxed the best, and the other functionals took its lowest structure, which they relaxed again on metals and left as it was elsewhere, so another form may be lower in them. Each value is for the lowest structure found in which the adsorbate stays whole, counted from the clean slab and the free adsorbate, and is negative for binding. A member that reacted in every start, or in effect in its lowest structure, is missing. Reactions weren't searched for and no barrier was calculated, so a member with no remark on a lower product may be only metastable too. Members can also differ in their cell, as each one's coverage shows, and unlike surfaces in their slab's thickness and in how fully they're ended."], "members": [{"member": "Si(100)-(2×1), with one Cl on each dimer atom", "note": "0.8 per nm²; no bond to the surface; its class is unchecked against measurements", "r²SCAN+rVV10": -0.21, "rev-vdW-DF2": -0.18, "RPBE-D3": -0.17, "HSE06-D3": -0.25, "ωB97M-V": -0.22}, {"member": "Si(100)-(2×1), with one H on each dimer atom", "note": "0.8 per nm²; Br partly bonded to the surface's H at 2.09 Å; the search also met a lower product of a reaction, at -2.86 eV in r²SCAN+rVV10; its class is unchecked against measurements", "r²SCAN+rVV10": -0.36, "rev-vdW-DF2": -0.39, "RPBE-D3": -0.34, "HSE06-D3": -0.43, "ωB97M-V": -0.21}, {"member": "Si(100)-(2×1), with one OH and one H on each dimer, and every OH on the same side of the row", "note": "0.8 per nm²; Br partly bonded to the surface's O at 2.54 Å, hydrogen-bonded; counted from a metastable form of the clean slab; the search also met a lower product of a reaction, at -2.89 eV in r²SCAN+rVV10; its class is unchecked against measurements", "r²SCAN+rVV10": -0.5, "rev-vdW-DF2": -0.49, "RPBE-D3": -0.44, "HSE06-D3": -0.48, "ωB97M-V": -0.39}], "agreement": {"margin": 0.05, "all methods": {"on_each_member's_sign": {"agree": 3, "disagree": 0}, "on_each_pair's_order": {"agree": 1, "disagree": 0, "too_close_to_tell": 2}}, "rev-vdW-DF2 against r²SCAN+rVV10": {"on_each_member's_sign": {"agree": 3, "disagree": 0}, "on_each_pair's_order": {"agree": 3, "disagree": 0}, "mean_difference": 0.00333, "mean_absolute_difference_as_percent_of_the_mean_size": 6.5, "mean_absolute_difference_in_changes_between_members_as_percent_of_their_mean_size": 20.7}, "RPBE-D3 against r²SCAN+rVV10": {"on_each_member's_sign": {"agree": 3, "disagree": 0}, "on_each_pair's_order": {"agree": 3, "disagree": 0}, "mean_difference": 0.04, "mean_absolute_difference_as_percent_of_the_mean_size": 11.2, "mean_absolute_difference_in_changes_between_members_as_percent_of_their_mean_size": 13.8}, "HSE06-D3 against r²SCAN+rVV10": {"on_each_member's_sign": {"agree": 3, "disagree": 0}, "on_each_pair's_order": {"agree": 2, "disagree": 0, "too_close_to_tell": 1}, "mean_difference": -0.03, "mean_absolute_difference_as_percent_of_the_mean_size": 12.1, "mean_absolute_difference_in_changes_between_members_as_percent_of_their_mean_size": 31.0}, "ωB97M-V against r²SCAN+rVV10": {"on_each_member's_sign": {"agree": 3, "disagree": 0}, "on_each_pair's_order": {"agree": 2, "disagree": 0, "too_close_to_tell": 1}, "mean_difference": 0.0833, "mean_absolute_difference_as_percent_of_the_mean_size": 25.2, "mean_absolute_difference_in_changes_between_members_as_percent_of_their_mean_size": 55.2}}}]}